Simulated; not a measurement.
{"formula": "Ba3Sc2MoO9", "space_group": "P-3m1", "property": "band gap", "method": {"name": "HSE06, without phonons or spin–orbit coupling, but for the values that name the coupling", "program": "dft", "known_error": "In our tests on 25 oxides of early transition metals to which it gave 2 to 4 eV, HSE06 missed the measured gap, mostly an edge of absorption, by 0.4 eV on average, and was usually too wide."}, "values": {"band_gap_eV": 3.16, "gap_type": "indirect", "valence_top_at": "A", "conduction_bottom_at": "L", "least_direct_gap_eV": 3.26, "least_direct_gap_at": "Γ", "band_gap_with_spin_orbit_eV": 3.15}, "structure": {"cell": {"a": 5.819, "c": 7.14}, "sites": [["Ba", "1a", 0, 0, 0], ["Ba", "2d", "1/3", "2/3", 0.326], ["Sc", "2d", "1/3", "2/3", 0.8433], ["Mo", "1b", 0, 0, 0.5], ["O", "3e", 0.5, 0, 0], ["O", "6i", 0.157, 0.843, 0.6545]], "relaxed_in": "r²SCAN", "starting_structure": "a guess, made by putting other elements into another crystal's structure, and relaxing or resizing it with learned potentials"}, "ground_state": {"method": "r²SCAN", "program": "dft", "energy_above_hull_meV_per_atom": 0, "band_gap_eV": 2.24, "magnetic_order": "none"}, "notes_on_the_results": {"notes": ["The gap with spin–orbit coupling is HSE06's, less the 0.01 eV that the coupling takes from the gap in r²SCAN on this structure."]}, "run_times": {"this_property": ["HSE06 single point with band energies (15 atoms, 4×4×4 k-mesh, bands at 1 k-point): 32 s on 16 vCPUs (AMD EPYC).", "r²SCAN+SOC single point with band energies (15 atoms, 4×4×4 k-mesh, with a search for the band edges over many further k-points): 11 s on 16 vCPUs (AMD EPYC).", "Together these used 11 vCPU-minutes.", "Of these, the runs added for a study of the band edges with spin–orbit coupling (methods run: r²SCAN+SOC) used 2.9 vCPU-minutes.", "A calculation may also rest on runs that weren't added for it."]}}